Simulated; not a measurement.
{"material": "Cmcm NiB(110) on P2₁/c HfO₂(111)", "family": "metals on semiconductors and insulators", "design": {"substrate": "HfO2", "film": "NiB", "fit": 1}, "method": "One abrupt interface between two stoichiometric slabs in vacuum, at 0 K, with the film strained to the substrate. Indices are on the axes of each space group's standard setting. Each crystal was relaxed beforehand in r²SCAN+rVV10 in VASP. The learned potential PET-MAD ranked its faces and endings, and with D3 chose the arrangement, and but for magnetic metals and some other magnets set the film's thinning and inner displacements and each slab's far face, which DFT holds as they are. r²SCAN+rVV10 in our DFT code (PAW, 480 eV, dipole correction) relaxed up to 6 Å on each side of the interface, and the same atoms of each slab alone, for up to three pairs of endings. The values are those of the pair with the highest work of separation less the cost of its two cuts, which is the potential's less what the bare slabs gain in DFT. Band edges are those of the unstrained bulk crystals in HSE06, plus any spin–orbit shift from r²SCAN in VASP, lined up by the atoms' potentials in each slab's middle, and followed to the interface along any field there.", "check_against_measurements": {"summary": "The barriers were compared with published measurements on 249 pairs, whatever face was measured and with a pair's two barriers related by its measured gap, and were 0.45 eV off for electrons and 0.53 for holes (root mean square), with the largest misses on wide gaps. Their differences between two substrates under one metal beat predicting none, though for electrons only narrowly without the gaps of over 5 eV, but those between two metals on one substrate didn't: they were 0.44 eV off against 0.38, though 70% of those measured at 0.2 eV or more had the right sign. The works were compared with those of 62 pairs, mostly from liquid drops on ceramics or glass and then raised by 28% (the median by which the solid metals' calculated surface energies exceed their liquids' measured surface tensions), and were 0.76 J/m² too high on average, most of all on nitrides, SiC and diamond, and their differences were worse than predicting none (1.04 against 0.54 J/m²). The dipole is unchecked. Where two metals' barriers were calculated to differ by 0.65 eV or more, the measured difference was typically a third of that, so a ranking of metals is the calculation's, and may not hold in real contacts. The 25 electron barriers that were calculated at 0.6 eV or less, with 1.5 eV or more for holes, were 0.5 eV too low on average. About a fifth of the library was added after this comparison: most of its magnets, ordered alloys and semimetals, every crystal of over 24 atoms, and those with Pr, Nd or a noble gas. Eleven electron barriers with those metals, seven of them Cr's, were then 0.77 eV off, or 0.43 without Cr on BN, which was 2.2 eV too low. Three more were stopped unfinished.", "properties": {"electron barrier": {"bar": "missed, with an error in a change of substrate of 0.63 eV, against a bar of 0.40 and 1.31 for predicting no change", "least_change_taken_as_resolved": "0.65 eV"}, "hole barrier": {"bar": "missed, with an error in a change of substrate of 0.80 eV, against a bar of 0.40 and 1.71 for predicting no change", "least_change_taken_as_resolved": "0.8 eV"}}, "failed": {"a barrier's change between two metals on one substrate": "an error of 0.44 eV, against a bar of 0.40 and 0.38 for predicting no change", "work of separation": "an error in a change of 1.04 J/m², against a bar of 0.45 and 0.54 for predicting no change"}}, "known_limit": "Against measurements of liquid metals on crystals with a gap, this method's works of separation did worse than predicting no change. They are those of ideal, clean faces, and can be many times the measured ones, above all on diamond, SiC and nitrides.", "warnings": ["Nothing tests how far the two crystals would react in time, or whether this interface could be grown. Other faces, endings or oxygen contents can give very different values."], "substrate": {"formula": "HfO2", "space_group": "P2_1/c", "lattice_lengths_A": [5.093, 5.17, 5.267], "face": "(111)", "cells_in_the_ending": 1, "outer_planes_before_relaxing": "O₂, O₂ at 0.6 Å, Hf₃ at 1.1 Å, Hf at 1.3 Å", "on_the_relaxed_bare_face": "each element's outermost atom lies at a depth of 0.0 Å for O and 0.9 Å for Hf", "hse06_gap_eV": 5.67, "r2scan_rvv10_gap_without_spin_orbit_coupling_eV": 4.57, "spin_orbit_coupling_included": true, "bare_ionisation_energy_eV": 8.07, "bare_electron_affinity_eV": 2.4}, "film": {"formula": "NiB", "space_group": "Cmcm", "lattice_lengths_A": [2.908, 7.304, 2.959], "face": "(110)", "cells_in_the_ending": 1, "outer_planes_before_relaxing": "Ni, B at 0.8 Å, B at 1.1 Å, Ni at 1.9 Å", "on_the_relaxed_bare_face": "each element's outermost atom lies at a depth of 0.0 Å for Ni and 0.4 Å for B", "note": "The lattice lengths are the unstrained crystal's, and the bare levels the strained film's.", "bare_work_function_eV": 4.92}, "fit": "4 cells of NiB(110) on 1 of HfO₂(111), with [1-1-4] along [1-10], in 48.7 Å² and 148 atoms; the film is strained by +4.3% and +0.3% in the plane and −2.2% along its normal", "values": {"electron_barrier_eV": 1.79, "hole_barrier_eV": 3.87, "work_of_separation_J_per_m2": 1.35, "shortest_distance_across_A": 1.88, "interface_dipole_eV": 0.73}, "standard_errors": {}, "definitions": {"electron_barrier_eV": "The substrate's conduction edge less the Fermi level.", "hole_barrier_eV": "The Fermi level less the substrate's valence edge.", "work_of_separation_J_per_m2": "The energy to part the interface into two relaxed slabs, with the film still strained.", "shortest_distance_across_A": "The shortest distance between an atom of the substrate and one of the film.", "interface_dipole_eV": "How far joining raises the film's levels against the substrate's, from where a common vacuum level puts them."}, "search": ["the learned potential PET-MAD, with D3's dispersion, relaxed 32 placings, and has a work of separation of 1.43 J/m² for this one", "HfO₂ ends, before relaxing and in one cell of its face, in O₂, O₂ at 0.6 Å, Hf₃ at 1.1 Å, Hf at 1.3 Å", "NiB ends, before relaxing and in one cell of its face, in Ni, B at 0.8 Å, B at 1.1 Å, Ni at 1.9 Å"], "other_endings": [], "bonding": "shortest distance across 1.88 Å (Ni–O, the film's atom first); contacts within 1.17 times their covalent radii and 0.7 Å of both atoms' shortest: Ni–O 8.2 per nm² at 1.88–2.06 Å", "structure": {"cell_A": [[7.258, 0.0, 0.0], [-3.079, 6.707, 0.0], [0.0, 0.0, 43.2]], "symbols": "O O O O Hf Hf Hf Hf O O O O O O O O Hf Hf Hf Hf O O O O O O O O Hf Hf Hf Hf O O O O O O O O Hf Hf Hf Hf O O O O O O O O Hf Hf Hf Hf O O O O O O O O Hf Hf Hf Hf O O O O O O O O Hf Hf Hf Hf O O O O Ni B B Ni Ni B B Ni Ni B B Ni Ni B B Ni Ni B B Ni Ni B B Ni Ni B B Ni Ni B B Ni Ni B B Ni Ni B B Ni Ni B B Ni Ni B B Ni Ni B B Ni Ni B B Ni Ni B B Ni Ni B B Ni", "substrate_atoms": 84, "positions_from_the_learned_potential_A": [[6.05, 1.41, 6.71], [3.15, 2.1, 6.96], [-2.01, 6.27, 7.02], [1.47, 5.43, 7.22], [3.31, 6.42, 7.65], [2.82, 0.13, 7.71], [5.03, 2.63, 7.9], [1.73, 3.39, 7.98], [3.64, 4.27, 8.3], [-0.32, 3.4, 8.35], [4.73, 0.87, 8.83], [1.79, 1.54, 8.96], [-0.54, 5.86, 9.48], [3.81, 6.52, 9.68], [1.66, 4.09, 9.91], [5.05, 3.1, 10.1], [-0.35, 4.08, 10.42], [3.55, 4.56, 10.54], [1.5, 0.55, 10.7], [5.36, 1.02, 10.82], [-0.0, 2.0, 11.14], [3.38, 0.97, 11.33], [-1.89, 5.28, 11.54], [2.54, 5.98, 11.8], [3.06, 3.53, 12.25], [0.25, 4.25, 12.51], [5.3, 1.9, 12.74], [1.43, 0.82, 12.92], [3.33, 1.79, 13.28], [-0.06, 2.28, 13.37], [2.09, 4.95, 13.52], [-1.29, 5.45, 13.6], [0.61, 6.42, 13.96], [4.0, 5.34, 14.14], [1.79, 2.99, 14.37], [-1.02, 3.71, 14.63], [-0.51, 1.23, 15.06], [3.93, 1.95, 15.32], [-1.35, 6.31, 15.55], [2.04, 5.24, 15.73], [3.93, 6.2, 16.09], [0.55, 6.7, 16.18], [5.78, 2.66, 16.33], [2.39, 3.15, 16.41], [4.29, 4.12, 16.77], [0.42, 3.05, 16.95], [5.48, 0.7, 17.18], [2.66, 1.41, 17.44], [0.09, 5.65, 17.87], [-2.72, 6.36, 18.13], [2.33, 4.02, 18.36], [5.72, 2.94, 18.54], [0.36, 3.91, 18.9], [4.23, 4.4, 18.99], [2.2, 0.36, 19.14], [6.08, 0.86, 19.22], [0.72, 1.83, 19.58], [4.1, 0.75, 19.76], [-1.18, 5.11, 19.99], [3.27, 5.83, 20.25], [3.8, 3.38, 20.73], [0.96, 4.06, 20.98], [6.03, 1.64, 21.21], [2.14, 0.65, 21.4], [4.04, 1.63, 21.69], [0.64, 2.09, 21.81], [2.79, 4.81, 21.93], [-0.6, 5.25, 22.05], [1.26, 6.24, 22.41], [4.67, 5.27, 22.62], [2.5, 2.85, 22.84], [-0.41, 3.47, 23.02], [0.35, 1.12, 23.62], [4.68, 1.78, 23.69], [-0.62, 5.88, 24.14], [2.71, 5.11, 24.17], [-2.63, 6.01, 24.58], [1.24, 6.63, 24.55], [-0.76, 2.52, 24.8], [2.98, 3.05, 24.82], [4.88, 3.93, 25.22], [1.03, 3.19, 25.45], [6.13, 0.52, 25.55], [3.13, 1.23, 25.57], [5.26, 2.0, 36.49], [4.22, 0.32, 36.04], [-0.14, 2.07, 35.89], [6.01, 0.29, 34.92], [5.79, 2.84, 34.1], [4.74, 1.16, 33.42], [2.45, 6.22, 33.05], [6.58, 1.21, 32.31], [4.24, 0.36, 31.54], [5.29, 2.04, 30.8], [6.09, 0.4, 30.43], [-0.12, 2.09, 29.74], [4.84, 1.22, 28.96], [5.79, 2.82, 28.01], [6.62, 1.25, 27.88], [2.51, 6.26, 27.21], [0.58, 0.33, 36.49], [3.73, 5.36, 36.04], [2.44, 0.39, 35.89], [-1.75, 5.32, 34.92], [1.12, 1.17, 34.1], [4.25, 6.19, 33.42], [5.04, 4.55, 33.05], [-1.18, 6.24, 32.31], [3.75, 5.39, 31.55], [0.62, 0.35, 30.78], [-1.66, 5.44, 30.42], [2.45, 0.4, 29.68], [4.32, 6.23, 28.91], [1.11, 1.17, 28.09], [-1.21, 6.21, 27.73], [5.03, 4.54, 27.16], [2.67, 3.68, 36.49], [1.64, 2.0, 36.04], [4.53, 3.74, 35.89], [3.42, 1.97, 34.92], [3.2, 4.52, 34.1], [2.16, 2.84, 33.42], [2.95, 1.19, 33.05], [3.99, 2.88, 32.31], [1.67, 2.03, 31.54], [2.71, 3.72, 30.81], [3.5, 2.08, 30.42], [4.54, 3.75, 29.72], [2.21, 2.94, 28.96], [3.21, 4.53, 28.02], [4.01, 2.89, 27.89], [2.96, 1.2, 27.41], [0.09, 5.36, 36.49], [-0.95, 3.68, 36.04], [1.95, 5.42, 35.89], [0.84, 3.65, 34.92], [0.62, 6.2, 34.1], [-0.42, 4.52, 33.42], [0.36, 2.87, 33.05], [1.41, 4.56, 32.31], [-0.92, 3.71, 31.54], [0.12, 5.39, 30.78], [0.91, 3.77, 30.43], [1.96, 5.44, 29.71], [-0.4, 4.6, 28.9], [0.63, 6.17, 27.98], [1.45, 4.62, 27.82], [0.4, 2.92, 27.28]], "relaxed_positions_A": [[6.05, 1.41, 6.71], [3.15, 2.1, 6.96], [-2.01, 6.27, 7.02], [1.47, 5.43, 7.22], [3.31, 6.42, 7.65], [2.82, 0.13, 7.71], [5.03, 2.63, 7.9], [1.73, 3.39, 7.98], [3.64, 4.27, 8.3], [-0.32, 3.4, 8.35], [4.73, 0.87, 8.83], [1.79, 1.54, 8.96], [-0.54, 5.86, 9.48], [3.81, 6.52, 9.68], [1.66, 4.09, 9.91], [5.05, 3.1, 10.1], [-0.35, 4.08, 10.42], [3.55, 4.56, 10.54], [1.5, 0.55, 10.7], [5.36, 1.02, 10.82], [-0.0, 2.0, 11.14], [3.38, 0.97, 11.33], [-1.89, 5.28, 11.54], [2.54, 5.98, 11.8], [3.06, 3.53, 12.25], [0.25, 4.25, 12.51], [5.3, 1.9, 12.74], [1.43, 0.82, 12.92], [3.33, 1.79, 13.28], [-0.06, 2.28, 13.37], [2.09, 4.95, 13.52], [-1.29, 5.45, 13.6], [0.61, 6.42, 13.96], [4.0, 5.34, 14.14], [1.79, 2.99, 14.37], [-1.02, 3.71, 14.63], [-0.51, 1.23, 15.06], [3.93, 1.95, 15.32], [-1.35, 6.31, 15.55], [2.04, 5.24, 15.73], [3.93, 6.2, 16.09], [0.55, 6.7, 16.18], [5.78, 2.66, 16.33], [2.39, 3.15, 16.41], [4.29, 4.12, 16.77], [0.42, 3.05, 16.95], [5.48, 0.7, 17.18], [2.66, 1.41, 17.44], [0.09, 5.65, 17.87], [-2.72, 6.36, 18.13], [2.33, 4.02, 18.36], [5.72, 2.94, 18.54], [0.36, 3.91, 18.9], [4.23, 4.4, 18.99], [2.2, 0.36, 19.14], [6.08, 0.86, 19.22], [0.72, 1.83, 19.58], [4.1, 0.75, 19.76], [-1.18, 5.11, 19.99], [3.27, 5.83, 20.25], [3.79, 3.38, 20.71], [0.96, 4.06, 20.96], [6.02, 1.67, 21.18], [2.15, 0.66, 21.38], [4.04, 1.63, 21.7], [0.64, 2.1, 21.82], [2.79, 4.81, 21.95], [-0.6, 5.25, 22.07], [1.26, 6.25, 22.39], [4.67, 5.27, 22.6], [2.51, 2.86, 22.84], [-0.39, 3.48, 23.01], [0.35, 1.12, 23.61], [4.71, 1.77, 23.67], [-0.63, 5.91, 24.11], [2.71, 5.13, 24.14], [-2.64, 6.01, 24.58], [1.24, 6.64, 24.55], [-0.78, 2.51, 24.79], [2.95, 3.09, 24.85], [4.89, 3.94, 25.18], [1.01, 3.23, 25.42], [6.13, 0.52, 25.53], [3.11, 1.26, 25.52], [5.25, 2.04, 36.51], [4.21, 0.36, 36.06], [-0.15, 2.1, 35.91], [6.0, 0.33, 34.94], [5.78, 2.88, 34.12], [4.73, 1.2, 33.44], [2.44, 6.26, 33.07], [6.57, 1.24, 32.33], [4.22, 0.37, 31.55], [5.27, 2.06, 30.8], [6.08, 0.41, 30.43], [-0.16, 2.14, 29.77], [4.82, 1.22, 28.95], [5.77, 2.83, 28.01], [6.6, 1.25, 27.91], [2.48, 6.25, 27.2], [0.57, 0.36, 36.51], [3.72, 5.39, 36.06], [2.43, 0.43, 35.91], [-1.76, 5.36, 34.94], [1.11, 1.2, 34.12], [4.24, 6.23, 33.44], [5.03, 4.58, 33.07], [-1.19, 6.27, 32.33], [3.74, 5.4, 31.57], [0.6, 0.37, 30.78], [-1.68, 5.46, 30.43], [2.43, 0.43, 29.67], [4.29, 6.23, 28.89], [1.09, 1.18, 28.06], [-1.22, 6.22, 27.72], [5.02, 4.56, 27.14], [2.66, 3.72, 36.51], [1.63, 2.04, 36.06], [4.52, 3.78, 35.91], [3.41, 2.01, 34.94], [3.19, 4.56, 34.12], [2.15, 2.88, 33.44], [2.94, 1.23, 33.07], [3.98, 2.92, 32.33], [1.65, 2.04, 31.56], [2.69, 3.74, 30.81], [3.48, 2.09, 30.43], [4.52, 3.79, 29.74], [2.19, 2.95, 28.96], [3.18, 4.51, 27.97], [4.0, 2.91, 27.9], [2.95, 1.22, 27.39], [0.08, 5.4, 36.51], [-0.96, 3.71, 36.06], [1.94, 5.46, 35.91], [0.83, 3.68, 34.94], [0.61, 6.23, 34.12], [-0.43, 4.55, 33.44], [0.35, 2.91, 33.07], [1.4, 4.6, 32.33], [-0.95, 3.74, 31.58], [0.1, 5.41, 30.77], [0.89, 3.78, 30.44], [1.96, 5.45, 29.74], [-0.41, 4.61, 28.89], [0.59, 6.14, 27.91], [1.43, 4.61, 27.83], [0.37, 2.91, 27.28]], "largest_force_eV_per_A": 0.025}, "run_times": ["structure search with the learned potential PET-MAD and D3 (148 atoms): 246 s on 16 vCPUs (AMD EPYC).", "r²SCAN+rVV10 potentials and edges of a bulk crystal in our DFT code (12 atoms): 13 s on 16 vCPUs (AMD EPYC).", "HSE06 band edges of a bulk crystal in our DFT code (12 atoms): 9 s on 16 vCPUs (AMD EPYC).", "r²SCAN+rVV10 relaxation of a slab in our DFT code, 3 runs (64 to 148 atoms): 87 to 1,064 s each on 16 vCPUs (AMD EPYC).", "r²SCAN+rVV10 single point of a slab in our DFT code, 3 runs (64 to 148 atoms): 59 to 393 s each on 16 vCPUs (AMD EPYC)."]}